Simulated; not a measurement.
{"formula": "TaPtSe5", "space_group": "Cmcm", "property": "Bader charges", "method": {"name": "r²SCAN+rVV10, with Bader's analysis of the density", "program": "our DFT code", "known_error": "In our tests on over 100 crystals, our DFT code's and VASP's mean charges of an element differed by 0.01 e in the median, and by about 0.3 e at most, in perchlorates, where our DFT code's match a calculation with all the electrons."}, "notes": ["Sites are numbered by element in the order of the structure's list, and are given only where an element's atoms differ by 0.05 e or more.", "A Bader charge is not an oxidation state: in a salt it's usually smaller, and in an alloy it also counts how the atoms share the space.", "Our own script averages the atoms' charges, and gives any maximum of the density on a bond between two like atoms of a non-metal or metalloid to those atoms.", "Electrons between the atoms, as in an electride, count as an atom's unless the density has a maximum there.", "The values leave out spin–orbit coupling."], "values": {"mean_charges_e": {"Pt": 0.12, "Ta": 1.85, "Se": -0.39}, "charges_of_unlike_sites_e": {"Se1": -0.54, "Se2": -0.51, "Se3": -0.2}, "mean_basin_volumes_Å3": {"Pt": 17.6, "Ta": 12.7, "Se": 25.8}}, "structure": {"cell": {"a": 3.51, "b": 12.692, "c": 14.294}, "sites": [["Pt", "4a", 0, 0, 0], ["Ta", "4c", 0, 0.4947, 0.25], ["Se", "4c", 0, 0.8418, 0.25], ["Se", "8f", 0, 0.1027, 0.1483], ["Se", "8f", 0, 0.3923, 0.0809]], "relaxed_in": "r²SCAN+rVV10", "starting_structure": "a guess, made by putting other elements into another crystal's structure, and relaxing or resizing it with learned potentials"}, "ground_state": {"method": "r²SCAN+rVV10", "program": "our DFT code", "energy_above_hull_meV_per_atom": 24, "magnetic_order": "none"}, "run_times": {"this_property": ["Our DFT code, r²SCAN+rVV10 single point with Bader charges (14 atoms, 324 k-points): 20 s on 16 vCPUs (AMD EPYC)."]}}